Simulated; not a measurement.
{"title": "Ordered monolayers of R–COOH (R = undec-10-enyl) on bare Cu(111)", "method": "Plane-wave PAW DFT in VASP 6.6.1, at 0 K with no vibrations. rev-vdW-DF2 relaxed the structures, and r²SCAN+rVV10, optB88-vdW and BEEF-vdW are single points on those. The three vdW-DFs use VASP's recommended PAW datasets at 500 eV, and r²SCAN+rVV10 harder ones at 600 eV. The single points have real-space projectors, a dipole correction and on a metal a finer mesh of k-points than the relaxations. Smearing is Gaussian, of 0.15 eV on a metal and otherwise 0.03, and energies are extrapolated to none. At each density, rigid molecules with extended chains were packed from random starts, the learned potential PET-MAD-S with D3 relaxed and varied the best of those, and DFT relaxed the lowest few. The free molecule is the lowest of up to four conformers, with its chain extended.", "known_errors": "This kind of calculation missed our marks against measured monolayers, each of which was compared at its measured density, or else at the one with the lowest energy per molecule. For 33 layers the change of work function was off by 0.5 to 0.6 eV (69 to 87%, by the functional), mostly too negative, which is about as poor as guessing one value. Only 8 of those were measured from a clean face, and there rev-vdW-DF2 was off by 0.4 eV (56%). The tilts of 22 were off by 23° (109%), mostly too large. The thicknesses of 13 were off by 18%, and the densities of 18 by 19%, both mostly too small. The energies are unchecked. A second, harder search of 55 random layers found a packing over 0.1 eV lower for 3 of them, by up to 0.3 eV (16%). It moved their changes of work function, which depend strongly on the packing, by about 0.14 eV (12%) on average, and by up to 1.6 eV. Finer k-points moved 16 layers' energies by at most 0.02 eV (0.3% on average). The layer is a perfect crystal with at most three molecules in its cell, on a flat face. So small a cell can space the heads unevenly, which overstates a layer's crowding. A real layer has disordered chains, domains and pinholes, and may rebuild the face, as thiolates do on Cu, Ag and Au by binding adatoms. The search started from the stated form of the head, with acidic protons free to move, so another form may be lower. No barrier to forming the layer, or to its falling apart, was calculated. The energies leave out the entropy that a gas loses on binding, and any solvent, so they don't by themselves say which density forms. ", "face": {"name": "bare Cu(111)", "made": "The slab was cut from the bulk crystal, with 4 atomic layers. The lowest 2 are held at the bulk's places. It keeps the lattice constants of r²SCAN+rVV10, and was relaxed again in each layer's own cell."}, "molecule": {"formula": "C₁₂H₂₂O₂", "smiles": "OC(=O)CCCCCCCCCC=C", "R": "undec-10-enyl"}, "equation": "R–COOH → RCOO* + ½ H₂", "notation": "* marks what is on the face, and a negative energy is downhill from the clean face and the gas. A tilt is from the face's normal, and the thickness runs from the clean face's highest atom to each molecule's highest, both other than H, and is averaged over the cell's molecules. The change of work function is that of the vacuum level over the face, against that under the slab.", "layers": [{"molecules_per_nm²": 5.21, "area_per_molecule_Å²": 19.2, "molecules_in_the_cell": 2, "k_points": "5×10", "energy_of_the_equation_per_molecule_eV": {"rev-vdW-DF2": -1.41, "r²SCAN+rVV10": -1.66, "optB88-vdW": -1.9, "BEEF-vdW": -0.97}, "energy_per_area_in_rev-vdW-DF2_eV_per_nm²": -7.3, "change_of_work_function_eV": {"rev-vdW-DF2": -0.67, "r²SCAN+rVV10": -0.71, "BEEF-vdW": -0.48}, "work_function_of_the_clean_slab_eV": {"rev-vdW-DF2": 5.07, "r²SCAN+rVV10": 4.95, "optB88-vdW": 5.09, "BEEF-vdW": 4.99}, "tilt_of_each_tail_degrees": [25, 26], "thickness_Å": 15.1, "gauche_bonds_within_the_cell's_tails": 0, "each_molecule's_bonds_to_the_face_Å": ["O–Cu 1.98, O–Cu 2.04", "O–Cu 1.99, O–Cu 2.02"], "packings_relaxed_with_the_potential": 80, "DFT's_other_packings_above_it_eV_per_molecule": [0.01, 0.02]}, {"molecules_per_nm²": 4.55, "area_per_molecule_Å²": 22.0, "molecules_in_the_cell": 1, "k_points": "8×9", "energy_of_the_equation_per_molecule_eV": {"rev-vdW-DF2": -1.41, "r²SCAN+rVV10": -1.63, "optB88-vdW": -1.89, "BEEF-vdW": -1.1}, "energy_per_area_in_rev-vdW-DF2_eV_per_nm²": -6.4, "change_of_work_function_eV": {"rev-vdW-DF2": -0.72, "r²SCAN+rVV10": -0.76, "optB88-vdW": -0.64, "BEEF-vdW": -0.53}, "work_function_of_the_clean_slab_eV": {"rev-vdW-DF2": 5.06, "r²SCAN+rVV10": 4.94, "optB88-vdW": 5.06, "BEEF-vdW": 4.98}, "tilt_of_each_tail_degrees": [36], "thickness_Å": 14.1, "gauche_bonds_within_the_cell's_tails": 0, "each_molecule's_bonds_to_the_face_Å": ["O–Cu 1.98, O–Cu 2.01"], "packings_relaxed_with_the_potential": 80, "DFT's_other_packings_above_it_eV_per_molecule": [0.02, 0.03]}, {"molecules_per_nm²": 3.64, "area_per_molecule_Å²": 27.4, "molecules_in_the_cell": 1, "k_points": "7×10", "energy_of_the_equation_per_molecule_eV": {"rev-vdW-DF2": -1.42, "r²SCAN+rVV10": -1.65, "optB88-vdW": -1.86, "BEEF-vdW": -1.12}, "energy_per_area_in_rev-vdW-DF2_eV_per_nm²": -5.2, "change_of_work_function_eV": {"rev-vdW-DF2": -0.67, "r²SCAN+rVV10": -0.72, "optB88-vdW": -0.65, "BEEF-vdW": -0.53}, "work_function_of_the_clean_slab_eV": {"rev-vdW-DF2": 5.07, "r²SCAN+rVV10": 4.95, "optB88-vdW": 5.08, "BEEF-vdW": 4.99}, "tilt_of_each_tail_degrees": [50], "thickness_Å": 11.8, "gauche_bonds_within_the_cell's_tails": 0, "each_molecule's_bonds_to_the_face_Å": ["O–Cu 1.99, O–Cu 2.00"], "packings_relaxed_with_the_potential": 76, "DFT's_other_packings_above_it_eV_per_molecule": [0.03, 0.09]}], "between_the_densities": {"molecules_per_nm²_with_the_lowest_energy_per_molecule": {"rev-vdW-DF2": 3.64, "r²SCAN+rVV10": 5.21, "optB88-vdW": 5.21, "BEEF-vdW": 3.64}, "one_density_is_within_0.05_eV_of_the_lowest_in_every_method": true, "energy_of_each_added_molecule_eV": {"from 3.64 to 4.55 per nm²": {"rev-vdW-DF2": -1.4, "r²SCAN+rVV10": -1.6, "optB88-vdW": -2.0, "BEEF-vdW": -1.0}, "from 4.55 to 5.21 per nm²": {"rev-vdW-DF2": -1.4, "r²SCAN+rVV10": -1.8, "optB88-vdW": -1.9, "BEEF-vdW": -0.1}}, "note": "An added molecule's energy is a small difference between two layers, which magnifies their errors several times."}, "structure_of_one_layer": {"molecules_per_nm²": 4.55, "cell_Å": [[-2.518, 4.36, 0.0], [-3.776, -2.18, 0.0], [0.0, 0.0, 42.0]], "atoms_Å": ["Cu -2.52 1.45 1.00 held", "Cu -1.26 0.73 3.06 held", "Cu 0.00 0.01 5.16", "Cu -5.00 1.47 7.13", "Cu -1.26 -0.73 1.00 held", "Cu -2.52 2.91 3.06 held", "Cu -1.23 2.18 5.12", "Cu -3.77 -0.70 7.27", "Cu -3.78 -0.73 1.00 held", "Cu -2.52 -1.45 3.06 held", "Cu -3.75 2.20 5.14", "Cu -2.49 1.47 7.15", "Cu -5.04 1.45 1.00 held", "Cu -3.78 0.73 3.06 held", "Cu -2.50 -0.02 5.18", "Cu -1.22 -0.74 7.32", "O -4.03 -0.71 9.24", "C -4.30 -1.79 9.86", "O -4.69 -2.88 9.31", "C -4.09 -1.79 11.36", "C -4.35 -0.44 12.02", "C -3.89 -0.39 13.48", "C -4.14 0.97 14.14", "C -3.62 1.06 15.57", "C -3.88 2.42 16.22", "C -3.35 2.53 17.65", "C -3.65 3.88 18.30", "C -3.17 3.97 19.75", "C -3.58 5.25 20.43", "C -2.83 5.96 21.27", "H -3.03 -2.08 11.50", "H -4.71 -2.59 11.81", "H -5.42 -0.19 11.95", "H -3.82 0.34 11.44", "H -4.40 -1.18 14.06", "H -2.81 -0.63 13.53", "H -3.67 1.76 13.53", "H -5.23 1.18 14.13", "H -2.53 0.86 15.58", "H -4.08 0.27 16.19", "H -4.97 2.62 16.22", "H -3.43 3.22 15.60", "H -2.26 2.35 17.65", "H -3.79 1.72 18.27", "H -4.74 4.06 18.28", "H -3.19 4.69 17.71", "H -2.07 3.84 19.81", "H -3.60 3.12 20.31", "H -4.60 5.59 20.20", "H -1.81 5.66 21.54", "H -3.21 6.87 21.74"]}, "run_times": ["rev-vdW-DF2 relaxation of a molecule in VASP, with the learned potential PET-MAD-S choosing the steps, 4 runs (36 atoms): 355 to 685 s each on 32 vCPUs (AMD EPYC, Intel Xeon).", "single points of a molecule in VASP, in rev-vdW-DF2, optB88-vdW, BEEF-vdW (36 atoms): 365 s on 32 vCPUs (AMD EPYC).", "single points of a molecule in VASP, in r²SCAN+rVV10 (36 atoms): 386 s on 32 vCPUs (AMD EPYC).", "rev-vdW-DF2 relaxation of a molecule in VASP, with the learned potential PET-MAD-S choosing the steps (2 atoms): 160 s on 8 vCPUs (AMD EPYC).", "single points of a molecule in VASP, in rev-vdW-DF2, optB88-vdW, BEEF-vdW (2 atoms): 206 s on 8 vCPUs (AMD EPYC).", "single points of a molecule in VASP, in r²SCAN+rVV10 (2 atoms): 183 s on 8 vCPUs (AMD EPYC).", "search over packings with the learned potential PET-MAD-S and D3 (98 atoms): 710 s on 32 vCPUs (AMD EPYC).", "rev-vdW-DF2 relaxation in VASP, with the learned potential PET-MAD-S choosing the steps, 9 runs (51 to 98 atoms): 750 to 3,290 s each on 32 vCPUs (AMD EPYC, Intel Xeon).", "rev-vdW-DF2 relaxation in VASP, with the learned potential PET-MAD-S choosing the steps, 7 runs (16 to 28 atoms): 631 to 1,316 s each on 16 vCPUs (AMD EPYC).", "single points in VASP, in rev-vdW-DF2, optB88-vdW, BEEF-vdW, 4 runs (51 to 98 atoms): 1,293 to 3,197 s each on 32 vCPUs (AMD EPYC, Intel Xeon).", "single points in VASP, in r²SCAN+rVV10, 6 runs (16 to 98 atoms): 890 to 2,988 s each on 32 vCPUs (AMD EPYC).", "single points in VASP, in rev-vdW-DF2, with spin, 3 runs (51 to 98 atoms): 617 to 954 s each on 32 vCPUs (AMD EPYC).", "single points in VASP, in rev-vdW-DF2, optB88-vdW, BEEF-vdW, 4 runs (16 to 28 atoms): 1,623 to 3,507 s each on 16 vCPUs (AMD EPYC, Intel Xeon).", "search over packings with the learned potential PET-MAD-S and D3, 2 runs (51 to 55 atoms): 209 to 364 s each on 16 vCPUs (AMD EPYC)."]}